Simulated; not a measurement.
{"reaction": "BCl2F + HF → BClF2 + HCl", "what": "Protolysis in the gas: the F of HF takes the place of Cl on B, and that leaves with its H.", "about": "One reaction of two uncharged molecules in the gas. The first is a precursor for atomic layer or chemical vapour deposition, a fragment of one or the product of its earlier exchanges, and the other a co-reactant, etchant, by-product or radical that it may meet. Such reactions run where doses overlap, and are only analogues of those on a surface. The reaction was listed by rule, so the same pair may react faster in another way, and its molecules may never have been made. Each is taken as a monomer, though some, such as BH3 and many of Al's, dimerise. Formulas show which atoms are joined, and no multiple bonds.", "method": {"program": "PySCF 2.15.1, in Gaussian basis sets with density fitting. Elements beyond Kr have scalar-relativistic core potentials, and lighter ones no relativity.", "search": "The learned potential OrbMol-v2 searched each molecule's shapes, conformers and spins. It sought the path from random guesses with the bonds half made, and by drawing the free molecules together, and followed each saddle down on both sides. Isomers of one complex are taken to interconvert freely.", "structures": "The lowest few forms of each molecule and the lowest path's saddles were relaxed in ωB97X-D3(BJ), in def2-TZVP with def2-SVP on C and H. So were that path's intermediates, and the reactants' complex and the deepest one where the potential binds them by over 34 kJ/mol, in one whole spin. That functional also gave the harmonic vibrations (by finite differences), the dipoles, the Mayer bond orders and the Hirshfeld charges, whose free atoms are spherical, spin-restricted Hartree–Fock ones.", "energies": "Single points on those structures in def2-TZVPD, with no counterpoise correction. ωB97M-V is the main method, and each molecule has the spin that is lowest in it. Open shells are unrestricted, and so is a singlet saddle, pair's complex or molecule with a partly filled d shell, where ωB97X-D3(BJ) finds that lower. Those states were tested for stability only in that functional, from which the others start. The d⁰ molecules of Cr, Ru and Os were tested too, unless a doubt says otherwise, but are taken as open shells only where all four functionals prefer that by 8 kJ/mol or more, since exact exchange favours it. Other singlet molecules are restricted and untested. r²SCAN has no exact exchange, and usually puts barriers too low. Spin–orbit coupling is left out, but for the levels of free O, OH and halogen atoms, which are from separate first-order PBE0 runs in our DFT code.", "CCSD(T)": "On restricted Hartree–Fock orbitals with a frozen core, in def2-TZVPP, plus MP2's change on going to def2-QZVPP. It isn't extrapolated to a complete basis. Transition metals' outer s and p shells, and the d shells of Ga to Br and In to I, are correlated in these valence bases with no counterpoise correction, which overbinds their saddles and complexes (by up to 26 kJ/mol, or 39%, in a few tests in MP2).", "thermal_terms": "Ideal gases at 1 bar, of rigid rotors with unscaled harmonic vibrations, each in one conformer. The entropy of modes under about 100 cm⁻¹ is damped by Grimme's formula. All the methods share these terms.", "rates": "Transition-state theory from the free reactants over each saddle, with Eckart's tunnelling. That is in series with their meeting, as hard spheres 5 Å across, and with the products' parting, by detailed balance with such a meeting (or for a single product, with its falling apart at kT/h). They're forward rates, in the limit of high pressure, with any complex in a steady state. An error of 10 kJ/mol changes one eightfold at 300 °C. The shared entropies' error can be tenfold too, and isn't in the spread."}, "known_errors": ["Against measurements on small molecules, ωB97M-V missed three of our five marks. Its reaction enthalpies are off by 7 kJ/mol on average (8%) in 27 cases with no transition metal, which passed, and by 20 (24%) in 14 with one, which missed. Its 16 rates of abstraction are off threefold on average, which passed. Its 12 other rates are off twentyfold, and their changes between like cases by 106%, which missed. The worst are its only two of transition metals: Ti(NMe2)4 with NH3 is ten million times too slow, for no known reason, and Fe(CO)4 with H2, which changes spin, 20,000 times too fast. Its 20 activation energies are off by 7 kJ/mol (42%), which missed. In that order CCSD(T), which lacks that Ti case, is off by 6%, 16%, elevenfold, eightfold and 21%. Four more cases have no calculated rate. Nearly all the rates are of silanes and germanes, and none is of Mo, W, Ru, Rh or Ir, nor of an exchange between centres, a silylation, an addition to an oxo or a transfer of O.", "In 47 random cases with a rate, most of them small, a separate search from other random starts gave one over ten times higher in 1 (2%), by 300,000 times, and over ten times lower in 2.", "DFT refines only the potential's lowest saddle for a stage, unless that fails. "], "molecules": {"BCl2F": {"spin": "singlet", "reacting_bonds": ["B–Cl 1.74 Å, order 1.31"], "charges_e": ["B +0.25"], "dipole_D": 0.28, "symmetry_number": 2}, "HF": {"spin": "singlet", "reacting_bonds": ["H–F 0.93 Å, order 0.97"], "dipole_D": 1.9, "symmetry_number": 1}, "BClF2": {"spin": "singlet", "reacting_bonds": ["B–F 1.32 Å, order 1.26"], "charges_e": ["B +0.34"], "dipole_D": 0.26, "symmetry_number": 2}, "HCl": {"spin": "singlet", "reacting_bonds": ["H–Cl 1.28 Å, order 0.99"], "dipole_D": 1.26, "symmetry_number": 1}}, "reaction_enthalpy_at_298_K_kJ_mol": {"ωB97M-V": -65.8, "PW6B95-D3(BJ)": -65.6, "PBE0-D3(BJ)": -60.4, "r²SCAN-D4": -65.9, "CCSD(T)": -65.0, "range": "5.5 kJ/mol, 9% of their mean size", "signs": "agree"}, "of_which_zero_point_kJ_mol": -2.5, "reaction_entropy_at_298_K_J_mol_K": 1.5, "ωB97M-V_reaction_free_energy_at_1_bar_kJ_mol": {"100 °C": -66.3, "200 °C": -66.3, "300 °C": -66.3, "400 °C": -66.2}, "paths": [{"whole_spin": "singlet", "tries": 192, "path": "The lowest found. A lower one may exist.", "stages": [{"saddle_between": "the reactants' complex and the products' complex, by descents in DFT", "imaginary_mode_cm-1": "937i", "enthalpy_over_the_free_reactants_at_298_K_kJ_mol": {"ωB97M-V": 48.7, "PW6B95-D3(BJ)": 50.8, "PBE0-D3(BJ)": 44.6, "r²SCAN-D4": 35.0, "CCSD(T)": 60.9, "range": "25.9 kJ/mol, 54% of their mean size", "signs": "agree"}, "of_which_zero_point_kJ_mol": -2.7, "entropy_at_298_K_J_mol_K": -138.2, "parting": ["B–Cl 2.02 Å, order 0.79", "H–F 1.16 Å, order 0.43"], "forming": ["B–F 1.55 Å, order 0.70", "H–Cl 1.57 Å, order 0.48"], "charge_on_the_first_reactants_atoms_e": -0.1, "structure_Å": "F 0.00 0.00 0.00; B 0.98 -0.71 -0.54; Cl 1.48 -2.23 0.18; Cl 2.55 0.49 -0.99; F 0.75 -0.84 -2.06; H 1.67 -0.15 -2.12"}]}], "rates": {"°C": [100, 200, 300, 400], "log10_rate_constant_cm3_per_molecule_and_s": {"ωB97M-V": [-20.2, -18.7, -17.6, -16.9], "PW6B95-D3(BJ)": [-20.5, -18.9, -17.8, -17.0], "PBE0-D3(BJ)": [-19.6, -18.2, -17.3, -16.5], "r²SCAN-D4": [-18.3, -17.2, -16.4, -15.8], "CCSD(T)": [-21.9, -20.0, -18.7, -17.8], "range": [3.6, 2.8, 2.3, 2.0]}, "ωB97M-V_log10_chance_per_collision": [-10.9, -9.4, -8.5, -7.7], "ωB97M-V_limited_at_300_°C_by": "a saddle", "ωB97M-V_tunnelling_factor_at_the_highest_saddle": [1.8, 1.4, 1.3, 1.2]}, "run_times": ["search over shapes, conformers and spins, with the learned potential OrbMol-v2, 4 runs (2 to 4 atoms): 10 to 13 s each on 4 vCPUs (AMD EPYC).", "ωB97X-D3(BJ) relaxations and vibrations, and single points in four functionals, in PySCF, 4 runs (2 to 4 atoms): 8 to 60 s each on 4 vCPUs (AMD EPYC).", "search for a reaction's path, with the learned potential OrbMol-v2, 2 runs (6 atoms): 120 to 230 s each on 16 vCPUs (AMD EPYC).", "ωB97X-D3(BJ) saddle search and vibrations, and single points in four functionals, in PySCF (6 atoms): 293 s on 8 vCPUs (AMD EPYC).", "CCSD(T) in a triple-zeta basis, and MP2 in that and a quadruple-zeta one, in PySCF (6 atoms): 256 s on 8 vCPUs (AMD EPYC).", "CCSD(T) in a triple-zeta basis, and MP2 in that and a quadruple-zeta one, in PySCF, 4 runs (2 to 4 atoms): 4 to 59 s each on 4 vCPUs (AMD EPYC)."]}